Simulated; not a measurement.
{"series": "Vacancies, alone or with a guest, diffusing along the (111) twin boundary of HfO2 (monoclinic)", "what_changes": "the moving element or its charge", "about": "These values are gathered from the members' own records, and the series may have further members that aren't given here. A pair of members is compared in the methods that have both. The methods disagree on it if two put it in opposite orders, each by more than any stated margin, and it's otherwise too close to tell if one is within that margin. Signs are counted likewise. A percentage is null where the mean size is within the margin. Agreement between methods doesn't show that they're right.", "quantities": [{"quantity": "migration barrier in the easiest direction, in eV", "methods_and_checks": ["r²SCAN forms and saddles in the DFT code, from a learned potential's search, with the other methods as single points on those structures, scaled to their own lattices. They're at 0 K, with one defect in a small periodic cell. Each migration barrier counts from the lowest state in its own cell, so a boundary that binds the mover can have a higher one than the crystal and still carry more. A migration barrier leaves out the cost of forming the defect. A charged cell has no correction for its images. No antisites were sought. DD-PBE0 is a dielectric-dependent hybrid, whose share of exact exchange, 0.22, is one over r²SCAN's electronic permittivity of the host. This sort missed its lab check, of migration barriers in oxides. The mean error of r²SCAN was 2.69 eV for 6 measured activation energies, none in HfO₂ (75% of their size, with all of ours too low). Differences between movers in one oxide were off by 2.33 eV, or 166% of their measured size. A measured one can include the cost of forming the defect, which a migration barrier doesn't."], "members": [{"member": "the O vacancy, at charge +2", "note": "For the O vacancy, at the boundary: the two grains differ in potential, which draws its charge to one side, and which a real boundary's space charge would partly screen.", "r²SCAN": 1.92, "HSE06": 1.87, "DD-PBE0": 1.87, "PBEsol": 1.88}, {"member": "the O vacancy, at charge 0", "note": "For the O vacancy, at the boundary: the final single point at its highest point along [1-10] is magnetic, which lowers it by 0.12 eV in r²SCAN, and it wasn't relaxed in that state.", "r²SCAN": 2.19, "HSE06": 2.3, "DD-PBE0": 2.3, "PBEsol": 2.09}, {"member": "Al in place of Hf, with one Hf vacancy, at charge -5", "note": "For Al in place of Hf, with one Hf vacancy, at the boundary: the two grains differ in potential, which draws its charge to one side, and which a real boundary's space charge would partly screen.", "r²SCAN": 4.37, "HSE06": 4.45, "DD-PBE0": 4.41, "PBEsol": 4.25}, {"member": "Si in place of Hf, with one Hf vacancy, at charge -4", "note": "For Si in place of Hf, with one Hf vacancy, at the boundary: the two grains differ in potential, which draws its charge to one side, and which a real boundary's space charge would partly screen.", "r²SCAN": 4.77, "HSE06": 4.86, "DD-PBE0": 4.82, "PBEsol": 4.62}, {"member": "La in place of Hf, with one Hf vacancy, at charge -5", "note": "For La in place of Hf, with one Hf vacancy, at the boundary: the two grains differ in potential, which draws its charge to one side, and which a real boundary's space charge would partly screen.", "r²SCAN": 4.51, "HSE06": 4.6, "DD-PBE0": 4.57, "PBEsol": 4.26}], "agreement": {"margin": 0.05, "all methods": {"on_each_member's_sign": {"agree": 5, "disagree": 0}, "on_each_pair's_order": {"agree": 9, "disagree": 0, "too_close_to_tell": 1}}, "HSE06 against r²SCAN": {"on_each_member's_sign": {"agree": 5, "disagree": 0}, "on_each_pair's_order": {"agree": 10, "disagree": 0}, "mean_difference": 0.064, "mean_absolute_difference_as_percent_of_the_mean_size": 2.4, "mean_absolute_difference_in_changes_between_members_as_percent_of_their_mean_size": 4.1}, "DD-PBE0 against r²SCAN": {"on_each_member's_sign": {"agree": 5, "disagree": 0}, "on_each_pair's_order": {"agree": 10, "disagree": 0}, "mean_difference": 0.042, "mean_absolute_difference_as_percent_of_the_mean_size": 1.7, "mean_absolute_difference_in_changes_between_members_as_percent_of_their_mean_size": 4.2}, "PBEsol against r²SCAN": {"on_each_member's_sign": {"agree": 5, "disagree": 0}, "on_each_pair's_order": {"agree": 9, "disagree": 0, "too_close_to_tell": 1}, "mean_difference": -0.132, "mean_absolute_difference_as_percent_of_the_mean_size": 3.7, "mean_absolute_difference_in_changes_between_members_as_percent_of_their_mean_size": 5.9}}}, {"quantity": "migration barrier in the easiest direction less the perfect crystal's, in eV", "methods_and_checks": ["r²SCAN forms and saddles in the DFT code, from a learned potential's search, with the other methods as single points on those structures, scaled to their own lattices. They're at 0 K, with one defect in a small periodic cell. Each migration barrier counts from the lowest state in its own cell, so a boundary that binds the mover can have a higher one than the crystal and still carry more. A migration barrier leaves out the cost of forming the defect. A charged cell has no correction for its images. No antisites were sought. DD-PBE0 is a dielectric-dependent hybrid, whose share of exact exchange, 0.22, is one over r²SCAN's electronic permittivity of the host. This sort missed its lab check, of migration barriers in oxides. The mean error of r²SCAN was 2.69 eV for 6 measured activation energies, none in HfO₂ (75% of their size, with all of ours too low). Differences between movers in one oxide were off by 2.33 eV, or 166% of their measured size. A measured one can include the cost of forming the defect, which a migration barrier doesn't."], "members": [{"member": "the O vacancy, at charge +2", "note": "For the O vacancy, at the boundary: the two grains differ in potential, which draws its charge to one side, and which a real boundary's space charge would partly screen.", "r²SCAN": 1.12, "HSE06": 1.03, "DD-PBE0": 1.03, "PBEsol": 1.11}, {"member": "the O vacancy, at charge 0", "note": "For the O vacancy, at the boundary: the final single point at its highest point along [1-10] is magnetic, which lowers it by 0.12 eV in r²SCAN, and it wasn't relaxed in that state. For the O vacancy, in the perfect crystal: the final single point at its highest point in any direction is magnetic, which lowers it by 0.13 eV in r²SCAN, 0.20 eV in HSE06 and 0.21 eV in DD-PBE0, and it wasn't relaxed in that state.", "r²SCAN": 0.24, "HSE06": 0.21, "DD-PBE0": 0.22, "PBEsol": 0.31}, {"member": "Al in place of Hf, with one Hf vacancy, at charge -5", "note": "For Al in place of Hf, with one Hf vacancy, at the boundary: the two grains differ in potential, which draws its charge to one side, and which a real boundary's space charge would partly screen.", "r²SCAN": 2.24, "HSE06": 2.21, "DD-PBE0": 2.2, "PBEsol": 2.15}, {"member": "Si in place of Hf, with one Hf vacancy, at charge -4", "note": "For Si in place of Hf, with one Hf vacancy, at the boundary: the two grains differ in potential, which draws its charge to one side, and which a real boundary's space charge would partly screen.", "r²SCAN": 1.56, "HSE06": 1.51, "DD-PBE0": 1.5, "PBEsol": 1.55}, {"member": "La in place of Hf, with one Hf vacancy, at charge -5", "note": "For La in place of Hf, with one Hf vacancy, at the boundary: the two grains differ in potential, which draws its charge to one side, and which a real boundary's space charge would partly screen.", "r²SCAN": 1.47, "HSE06": 1.61, "DD-PBE0": 1.6, "PBEsol": 1.39}], "agreement": {"margin": 0.05, "all methods": {"on_each_member's_sign": {"agree": 5, "disagree": 0}, "on_each_pair's_order": {"agree": 9, "disagree": 1}}, "HSE06 against r²SCAN": {"on_each_member's_sign": {"agree": 5, "disagree": 0}, "on_each_pair's_order": {"agree": 9, "disagree": 1}, "mean_difference": -0.012, "mean_absolute_difference_as_percent_of_the_mean_size": 5.1, "mean_absolute_difference_in_changes_between_members_as_percent_of_their_mean_size": 10.8}, "DD-PBE0 against r²SCAN": {"on_each_member's_sign": {"agree": 5, "disagree": 0}, "on_each_pair's_order": {"agree": 9, "disagree": 1}, "mean_difference": -0.016, "mean_absolute_difference_as_percent_of_the_mean_size": 5.1, "mean_absolute_difference_in_changes_between_members_as_percent_of_their_mean_size": 10.8}, "PBEsol against r²SCAN": {"on_each_member's_sign": {"agree": 5, "disagree": 0}, "on_each_pair's_order": {"agree": 10, "disagree": 0}, "mean_difference": -0.024, "mean_absolute_difference_as_percent_of_the_mean_size": 3.9, "mean_absolute_difference_in_changes_between_members_as_percent_of_their_mean_size": 8.8}}}]}